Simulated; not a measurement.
{"formula": "Sr2RhIrO6", "space_group": "C2/m", "property": "magnetic ground state among collinear orders", "method": {"name": "r²SCAN", "program": "The DFT code, and the DFT code for spin–orbit coupling, in r²SCAN's locally collinear form", "known_error": "On oxides and halides that come out as metals without a U in our tests, it told rightly whether a magnet has a net moment or is an antiferromagnet in 25 of 44, and gave moments to 32 of 38 that have no magnetic order. Its competing phases and elements may have used any of our builds. Put on one zero, their energies agreed within 0.13 meV per atom in nine of ten, but about one magnetic run in fifty ended in another state."}, "notes": ["The moments are spins alone, and a site's is that within a sphere whose radius is about 0.4 of its atom's shortest bond. That holds only a third to three quarters of a 4d or 5d ion's spin.", "A label such as O1 counts that element's sites, in the structure's order.", "The values with spin–orbit coupling rest on a further run, with no atom moved and the spins started along c. All the others leave it out.", "Without a U, r²SCAN can turn an insulating oxide or halide with moments into a metal.", "The magnetic orders were compared without spin–orbit coupling, which is strong on Rh and Ir, and can change which is lowest.", "r²SCAN can give a metal moments that are too large, or that the real one lacks, and can choose the wrong order."], "caution": "Some of these results are doubtful; see the notes after them.", "structure": {"cell": {"a": 10.175, "b": 3.204, "c": 7.494, "beta": 90.21}, "sites": [["Sr", "4i", 0.2488, 0, 0.2451], ["Rh", "2a", 0, 0, 0], ["Ir", "2c", 0, 0, 0.5], ["O", "4i", 0.0649, 0, 0.7458], ["O", "4i", 0.3788, 0, 0.9543], ["O", "4i", 0.3807, 0, 0.546]], "relaxed_in": "r²SCAN", "starting_structure": "a guess, made by putting other elements into another crystal's structure, and relaxing or resizing it with learned potentials"}, "values": {"magnetic_order": "ferromagnetic", "kind_of_order_is_decided_in_this_method": false, "net_moment_μB_per_formula_unit": 2.0, "magnetisation_T": 0.19, "site_moments_μB": {"Rh": 0.35, "Ir": 0.57, "O1": 0.19, "O2": 0.08, "O3": 0.09}, "spin_polarisation_at_fermi_level_percent": -88, "whole_band_gap_of_the_insulating_spin_eV": 1.77, "with_spin_orbit": {"sizes_of_spin_moments_μB": {"Rh": 0.33, "Ir": 0.51, "O": {"from": 0.07, "to": 0.17}}, "net_spin_moment_μB_per_formula_unit": 1.78}, "without_it_on_the_same_k_points": {"sizes_of_spin_moments_μB": {"Rh": 0.35, "Ir": 0.57, "O": {"from": 0.08, "to": 0.19}}, "net_spin_moment_μB_per_formula_unit": 2.0}, "list_of_orders": [{"order": "parallel spins", "energy_meV_per_magnetic_atom": 0}, {"order": "spins opposed in none of the Rh–Rh pairs at 3.20 Å, none of the Ir–Rh pairs at 3.75 Å, all of the Rh–Rh pairs at 5.33 Å and all of the Ir–Ir pairs at 5.33 Å", "energy_meV_per_magnetic_atom": 1.1}, {"order": "spins opposed in none of the Rh–Rh pairs at 3.20 Å, half of the Ir–Rh pairs at 3.75 Å, all of the Rh–Rh pairs at 5.33 Å and all of the Ir–Ir pairs at 5.33 Å", "energy_meV_per_magnetic_atom": 5.8}, {"order": "spins opposed in none of the Rh–Rh pairs at 3.20 Å, all of the Ir–Rh pairs at 3.75 Å, all of the Rh–Rh pairs at 5.33 Å and all of the Ir–Ir pairs at 5.33 Å (0.2 μB on Rh)", "energy_meV_per_magnetic_atom": 20}]}, "ground_state": {"method": "r²SCAN", "program": "The DFT code, and the DFT code for spin–orbit coupling, in r²SCAN's locally collinear form", "energy_above_hull_meV_per_atom": 0}, "notes_on_the_results": {"notes": ["By their coarse meshes of k-points, the list's energies can be several meV off.", "The polarisation is averaged over about 0.1 eV, and is negative since it favours the minority spin.", "The magnetic order is undecided, since the lowest states are too close to rank with confidence. One of them has opposed spins and no net moment, and the values are for another. The pairs that O bridges at over 140° are Ir–O–Rh at 3.75 Å (141°).", "This is the lowest state found from 13 collinear starts. The list's distances and energies, per Rh or Ir atom, are from rougher runs with fewer k-points, on the structure relaxed from parallel spins. With the full k-points, and relaxed only where that promised a gain, the best other state lies 0.8 meV per Rh or Ir atom higher. The list leaves out further states, from +6.2 up.", "It is a half-metal, with its gap in the majority spin. The polarisation's average reaches an edge of that gap, so the polarisation isn't a half-metal's 100% in the other spin, and the crystal may only be near one.", "With the coupling, single spins ended up to 96° from their starting order and axis, so its changes include that.", "With spin–orbit coupling, Ir's spin density can point many ways within each atom, and r²SCAN has no unique form for that. The run with it takes the locally collinear form, which follows the spin's direction at each point. The gap and Ir's spin can depend strongly on that choice, and on the code. The projected form, which is the DFT code's default and takes only the spin along one axis, tends to give narrower gaps, and the multicollinear form wider ones. None is known to be the most accurate.", "The integral of the spin density's size, whatever its direction, is 1.92 μB per formula unit with the coupling and 2.10 without it."]}}